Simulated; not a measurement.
{"material": "P4₂/mnm RuO₂(110) on Fm-3m SnF₃(100)", "family": "metals on semiconductors and insulators", "design": {"substrate": "SnF3", "film": "RuO2", "fit": 1}, "method": "One abrupt interface between two stoichiometric slabs in vacuum, at 0 K, with the film strained to the substrate. Indices are on the axes of each space group's standard setting. Each crystal was relaxed beforehand in r²SCAN+rVV10 in VASP. The learned potential PET-MAD ranked its faces and endings, and with D3 chose the arrangement, and but for magnetic metals and some other magnets set the film's thinning and inner displacements and each slab's far face, which DFT holds as they are. r²SCAN+rVV10 in our DFT code (PAW, 480 eV, dipole correction) relaxed up to 6 Å on each side of the interface, and the same atoms of each slab alone, for up to three pairs of endings. The values are those of the pair with the highest work of separation less the cost of its two cuts, which is the potential's less what the bare slabs gain in DFT. Band edges are those of the unstrained bulk crystals in HSE06, plus any spin–orbit shift from r²SCAN in VASP, lined up by the atoms' potentials in each slab's middle, and followed to the interface along any field there.", "check_against_measurements": {"summary": "The barriers were compared with published measurements on 249 pairs, whatever face was measured and with a pair's two barriers related by its measured gap, and were 0.45 eV off for electrons and 0.53 for holes (root mean square), with the largest misses on wide gaps. Their differences between two substrates under one metal beat predicting none, though for electrons only narrowly without the gaps of over 5 eV, but those between two metals on one substrate didn't: they were 0.44 eV off against 0.38, though 70% of those measured at 0.2 eV or more had the right sign. The works were compared with those of 62 pairs, mostly from liquid drops on ceramics or glass and then raised by 28% (the median by which the solid metals' calculated surface energies exceed their liquids' measured surface tensions), and were 0.76 J/m² too high on average, most of all on nitrides, SiC and diamond, and their differences were worse than predicting none (1.04 against 0.54 J/m²). The dipole is unchecked. Where two metals' barriers were calculated to differ by 0.65 eV or more, the measured difference was typically a third of that, so a ranking of metals is the calculation's, and may not hold in real contacts. The 25 electron barriers that were calculated at 0.6 eV or less, with 1.5 eV or more for holes, were 0.5 eV too low on average. About a fifth of the library was added after this comparison: most of its magnets, ordered alloys and semimetals, every crystal of over 24 atoms, and those with Pr, Nd or a noble gas. Eleven electron barriers with those metals, seven of them Cr's, were then 0.77 eV off, or 0.43 without Cr on BN, which was 2.2 eV too low. Three more were stopped unfinished.", "properties": {"electron barrier": {"bar": "missed, with an error in a change of substrate of 0.63 eV, against a bar of 0.40 and 1.31 for predicting no change", "least_change_taken_as_resolved": "0.65 eV"}, "hole barrier": {"bar": "missed, with an error in a change of substrate of 0.80 eV, against a bar of 0.40 and 1.71 for predicting no change", "least_change_taken_as_resolved": "0.8 eV"}}, "failed": {"a barrier's change between two metals on one substrate": "an error of 0.44 eV, against a bar of 0.40 and 0.38 for predicting no change", "work of separation": "an error in a change of 1.04 J/m², against a bar of 0.45 and 0.54 for predicting no change"}}, "known_limit": "Against measurements of liquid metals on crystals with a gap, this method's works of separation did worse than predicting no change. They are those of ideal, clean faces, and can be many times the measured ones, above all on diamond, SiC and nitrides. Our DFT code often warns that a k-mesh, which is shifted off Γ, lacks the crystal's symmetry. For 107 bulk crystals with that warning, the HSE06 gaps were within 0.1 eV of VASP's. Its effect on the slabs is untested.", "warnings": ["Nothing tests how far the two crystals would react in time, or whether this interface could be grown. Other faces, endings or oxygen contents can give very different values."], "caution": "Some of these results are doubtful; see the notes after them.", "substrate": {"formula": "SnF3", "space_group": "Fm-3m", "lattice_lengths_A": [8.683, 8.683, 8.683], "face": "(100)", "cells_in_the_ending": 1, "outer_planes_before_relaxing": "F, Sn₂F₄ at 2.0 Å", "on_the_relaxed_bare_face": "each element's outermost atom lies at a depth of 0.0 Å for F and 1.7 Å for Sn", "hse06_gap_eV": 3.97, "r2scan_rvv10_gap_without_spin_orbit_coupling_eV": 3.2, "spin_orbit_coupling_included": true, "bare_ionisation_energy_eV": 8.16, "bare_electron_affinity_eV": 4.19}, "film": {"formula": "RuO2", "space_group": "P4_2/mnm", "lattice_lengths_A": [4.469, 4.469, 3.11], "face": "(110)", "cells_in_the_ending": 1, "outer_planes_before_relaxing": "O, Ru₂O₂ at 1.2 Å, O at 2.5 Å", "on_the_relaxed_bare_face": "each element's outermost atom lies at a depth of 0.0 Å for O and 1.1 Å for Ru", "note": "The lattice lengths are the unstrained crystal's, and the bare levels the strained film's.", "bare_work_function_eV": 5.5}, "fit": "2 cells of RuO₂(110) on 1 of SnF₃(100), with [1-10] along [011], in 37.7 Å² and 88 atoms; the film is strained by −1.3% and −2.9% in the plane and +0.8% along its normal", "values": {"electron_barrier_eV": 2.34, "hole_barrier_eV": 1.63, "work_of_separation_J_per_m2": 0.88, "shortest_distance_across_A": 2.06, "interface_dipole_eV": -1.03}, "standard_errors": {}, "definitions": {"electron_barrier_eV": "The substrate's conduction edge less the Fermi level.", "hole_barrier_eV": "The Fermi level less the substrate's valence edge.", "work_of_separation_J_per_m2": "The energy to part the interface into two relaxed slabs, with the film still strained.", "shortest_distance_across_A": "The shortest distance between an atom of the substrate and one of the film.", "interface_dipole_eV": "How far joining raises the film's levels against the substrate's, from where a common vacuum level puts them."}, "search": ["the learned potential PET-MAD, with D3's dispersion, relaxed 32 placings, and has a work of separation of 0.77 J/m² for this one", "SnF₃ ends, before relaxing and in one cell of its face, in F, Sn₂F₄ at 2.0 Å", "RuO₂ ends, before relaxing and in one cell of its face, in O, Ru₂O₂ at 1.2 Å, O at 2.5 Å"], "other_endings": [], "bonding": "shortest distance across 2.06 Å (Ru–F, the film's atom first); contacts within 1.17 times their covalent radii and 0.7 Å of both atoms' shortest: Ru–F 2.7 per nm² at 2.06 Å, O–Sn 2.7 per nm² at 2.25 Å", "structure": {"cell_A": [[6.14, 0.0, 0.0], [0.0, 6.14, 0.0], [0.0, 0.0, 48.0]], "symbols": "F Sn Sn F F F F F F Sn Sn F F F F F F Sn Sn F F F F F F Sn Sn F F F F F F Sn Sn F F F F F O Ru Ru O O O O Ru Ru O O O O Ru Ru O O O O Ru Ru O O O O Ru Ru O O O O Ru Ru O O O O Ru Ru O O O O Ru Ru O O O", "substrate_atoms": 40, "positions_from_the_learned_potential_A": [[6.09, 0.2, 7.38], [6.13, 5.79, 9.21], [3.08, 2.63, 9.06], [4.72, 1.02, 9.71], [1.42, 4.4, 9.0], [4.71, 4.39, 9.04], [1.4, 1.03, 9.67], [0.01, 5.29, 11.13], [3.07, 3.05, 11.21], [3.07, 3.07, 13.24], [6.14, 0.0, 13.24], [1.67, 4.47, 13.24], [4.47, 1.67, 13.24], [1.67, 1.67, 13.24], [4.47, 4.47, 13.24], [3.07, 3.07, 15.22], [6.14, 0.0, 15.59], [0.0, 0.0, 17.58], [3.07, 3.07, 17.58], [4.74, 1.4, 17.58], [1.4, 4.74, 17.58], [4.74, 4.74, 17.58], [1.4, 1.4, 17.58], [0.0, 0.0, 19.56], [3.07, 3.07, 19.93], [3.07, 3.07, 21.92], [0.0, 0.0, 21.92], [1.67, 4.47, 21.92], [4.47, 1.67, 21.92], [1.67, 1.67, 21.92], [4.47, 4.47, 21.92], [3.07, 3.11, 23.88], [6.13, 5.01, 24.06], [0.02, 5.54, 25.94], [3.09, 2.58, 26.33], [4.82, 0.81, 25.64], [1.33, 4.11, 26.42], [4.72, 4.23, 26.39], [1.47, 0.68, 25.63], [0.04, 6.14, 27.84], [0.03, 2.9, 40.62], [3.1, 2.9, 39.31], [0.03, 1.37, 39.49], [1.92, 1.36, 39.45], [4.27, 1.36, 39.45], [0.03, 2.9, 38.19], [3.1, 2.9, 37.43], [0.03, 2.9, 36.25], [3.1, 1.37, 36.21], [4.99, 1.37, 36.22], [1.21, 1.37, 36.23], [3.1, 2.9, 34.97], [0.04, 2.9, 34.29], [3.1, 2.9, 33.01], [0.03, 1.36, 33.05], [1.92, 1.37, 33.03], [4.29, 1.37, 33.03], [0.03, 2.91, 31.84], [3.11, 2.91, 31.08], [0.04, 2.91, 29.97], [3.11, 1.36, 29.81], [5.0, 1.39, 29.86], [1.21, 1.39, 29.86], [3.11, 2.88, 28.52], [0.03, 5.97, 40.62], [3.1, 5.97, 39.31], [0.03, 4.44, 39.49], [1.92, 4.43, 39.45], [4.27, 4.43, 39.45], [0.03, 5.97, 38.19], [3.1, 5.97, 37.43], [0.03, 5.97, 36.25], [3.1, 4.44, 36.21], [4.99, 4.44, 36.22], [1.21, 4.44, 36.23], [3.1, 5.97, 34.97], [0.04, 5.97, 34.29], [3.1, 5.97, 33.02], [0.03, 4.45, 33.06], [1.92, 4.44, 33.04], [4.29, 4.44, 33.04], [0.04, 5.97, 31.81], [3.11, 5.96, 31.07], [0.04, 5.98, 29.91], [3.11, 4.44, 29.77], [5.01, 4.43, 29.81], [1.21, 4.43, 29.81], [3.11, 5.99, 28.68]], "relaxed_positions_A": [[6.09, 0.2, 7.38], [6.13, 5.79, 9.21], [3.08, 2.63, 9.06], [4.72, 1.02, 9.71], [1.42, 4.4, 9.0], [4.71, 4.39, 9.04], [1.4, 1.03, 9.67], [0.01, 5.29, 11.13], [3.07, 3.05, 11.21], [3.07, 3.07, 13.24], [6.14, 0.0, 13.24], [1.67, 4.47, 13.24], [4.47, 1.67, 13.24], [1.67, 1.67, 13.24], [4.47, 4.47, 13.24], [3.07, 3.07, 15.22], [6.14, 0.0, 15.59], [0.0, 0.0, 17.58], [3.07, 3.07, 17.58], [4.74, 1.4, 17.58], [1.4, 4.74, 17.58], [4.74, 4.74, 17.58], [1.4, 1.4, 17.58], [0.0, 0.0, 19.56], [3.07, 3.07, 19.93], [3.07, 3.07, 21.92], [0.0, 0.0, 21.92], [1.67, 4.47, 21.92], [4.47, 1.67, 21.92], [1.67, 1.67, 21.92], [4.47, 4.47, 21.92], [3.07, 3.13, 23.89], [6.14, 4.92, 24.08], [0.02, 5.47, 25.94], [3.09, 2.52, 26.23], [4.83, 0.73, 25.64], [1.34, 4.05, 26.44], [4.73, 4.15, 26.42], [1.47, 0.61, 25.64], [0.04, 6.07, 27.86], [0.03, 2.89, 40.6], [3.1, 2.89, 39.29], [0.03, 1.35, 39.48], [1.93, 1.35, 39.44], [4.27, 1.35, 39.44], [0.03, 2.89, 38.18], [3.1, 2.89, 37.42], [0.03, 2.89, 36.23], [3.1, 1.36, 36.19], [4.99, 1.36, 36.21], [1.22, 1.36, 36.21], [3.1, 2.89, 34.96], [0.04, 2.89, 34.27], [3.11, 2.89, 33.0], [0.04, 1.35, 33.05], [1.92, 1.36, 33.0], [4.29, 1.36, 33.01], [0.04, 2.89, 31.84], [3.11, 2.9, 31.06], [0.04, 2.9, 29.99], [3.11, 1.37, 29.75], [5.0, 1.37, 29.85], [1.22, 1.37, 29.85], [3.11, 2.87, 28.45], [0.03, 5.96, 40.6], [3.1, 5.96, 39.29], [0.03, 4.42, 39.48], [1.93, 4.42, 39.44], [4.27, 4.42, 39.44], [0.03, 5.96, 38.18], [3.1, 5.96, 37.42], [0.03, 5.96, 36.23], [3.1, 4.43, 36.19], [4.99, 4.43, 36.21], [1.22, 4.43, 36.21], [3.1, 5.96, 34.96], [0.04, 5.96, 34.27], [3.11, 5.96, 32.98], [0.04, 4.44, 33.05], [1.92, 4.43, 33.01], [4.29, 4.43, 33.01], [0.04, 5.96, 31.8], [3.11, 5.95, 31.03], [0.04, 5.96, 29.92], [3.11, 4.4, 29.73], [5.0, 4.42, 29.82], [1.21, 4.42, 29.83], [3.11, 5.97, 28.69]], "largest_force_eV_per_A": 0.03}, "notes_on_the_results": {"warnings": ["The joined cell has rearranged, moving an atom of F in SnF₃ by 1.2 Å, and another search could end elsewhere."]}, "run_times": ["structure search with the learned potential PET-MAD and D3 (88 atoms): 250 s on 16 vCPUs (AMD EPYC).", "r²SCAN+rVV10 potentials and edges of a bulk crystal in our DFT code (8 atoms): 5 s on 16 vCPUs (AMD EPYC).", "HSE06 band edges of a bulk crystal in our DFT code (8 atoms): 7 s on 16 vCPUs (AMD EPYC).", "r²SCAN+rVV10 relaxation of a slab in our DFT code, 3 runs (40 to 88 atoms): 38 to 605 s each on 16 vCPUs (AMD EPYC, Intel Xeon).", "r²SCAN+rVV10 single point of a slab in our DFT code, 3 runs (40 to 88 atoms): 46 to 182 s each on 16 vCPUs (AMD EPYC, Intel Xeon)."]}